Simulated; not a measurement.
{"formula": "MnAs2S4", "space_group": "C2/m", "property": "altermagnetism and spin splitting", "method": {"name": "r²SCAN+rVV10", "program": "dft", "known_error": "Its classing of a given order agreed with a second analysis for all 137 antiferromagnets in our tests, so it is as sure as the calculated order and structure."}, "notes": ["These values belong to the calculated collinear order, which may well not be the real one, and another order would have others.", "The remaining notes are on the crystal's structure and ground state.", "Without a U, the gap in r²SCAN+rVV10 of a compound with moments on an open d shell can be several times too narrow.", "r²SCAN+rVV10 can choose the wrong magnetic order, or give one to a crystal that really has none."], "structure": {"cell": {"a": 12.737, "b": 3.573, "c": 14.489, "beta": 115.61}, "sites": [["Mn", "2a", 0, 0, 0], ["Mn", "2c", 0, 0, 0.5], ["As", "4i", 0.2435, 0, 0.3805], ["As", "4i", 0.3643, 0, 0.1247], ["S", "4i", 0.0043, 0, 0.1768], ["S", "4i", 0.1746, 0, 0.6783], ["S", "4i", 0.3426, 0, 0.9613], ["S", "4i", 0.3866, 0, 0.5433]], "relaxed_in": "r²SCAN+rVV10", "starting_structure": "a guess, made by putting other elements into a known structure and scaling its cell"}, "values": {"is_altermagnet": false, "largest_spin_moment_within_a_sphere_μB": 4.28}, "ground_state": {"method": "r²SCAN+rVV10", "program": "dft", "energy_above_hull_meV_per_atom": 30, "magnetic_order": "antiferromagnetic"}, "notes_on_the_results": {"notes": ["In the calculated order, spins are parallel out to 3.57 Å, and opposed in all of the Mn1–Mn1 pairs at 6.61 Å and in all of the Mn2–Mn2 pairs at 6.61 Å. An element's sites are numbered as they come in the structure. The real crystal's pattern can be another.", "It isn't an altermagnet, since a translation takes one spin's atoms to the other's, which makes the two spins' bands the same at every k-point. None of the orders that were searched is one."]}}